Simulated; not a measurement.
{"series": "Sn clusters on bare CoSi₂(111), ending in a Si–Co–Si trilayer", "what_changes": "the number of atoms", "about": "These values are gathered from the members' own records, and the series may have further members that aren't given here. A pair of members is compared in the methods that have both. The methods disagree on it if two put it in opposite orders, each by more than any stated margin, and it's otherwise too close to tell if one is within that margin. Signs are counted likewise. A percentage is null where the mean size is within the margin. Agreement between methods doesn't show that they're right.", "quantities": [{"quantity": "binding of the last atom, against a lone adatom, in eV", "methods_and_checks": ["Slab DFT in our DFT code, on the lowest flat and heaped clusters that a search with learned potentials and DFT found. Each semilocal method relaxed those, and any hybrid's or VASP's values are single points. A positive binding is a gain. One that breaks or much stretches a bond of the slab counts as reacted, and is used only where no other was found, or where most clusters react. A cluster is heaped if an atom sits on top of others, or stands over 1.2 Å above one and clearly further from the slab, so an upright one counts. Any other is called flat, and can be tilted, puckered or even three-dimensional. Either may be a saddle. This method missed our own marks against measurements. In r²SCAN+rVV10, dimers' binding on metals had a median error of 47% (0.09 eV; always guessing the measured median gives 34%), too strong in 6 of 14, with the right sign in 10 of 11 changes over 0.1 eV. Lone atoms' binding, nearly all on metals, had a median error of 26% (0.53 eV; always guessing the measured median gives 15%), too strong in 21 of 26, with the right sign in 48 of 62 changes over 0.1 eV. Whether the flat cluster of six is the lower gave the observed wetting in 50 of 59 pairs, and wrongly said 'wets' in 9 and 'does not wet' in 0, while guessing that metals alone are wetted gets 50. No nitride, silica or passivated face was among these. The search can miss a form's lowest cluster, and the slab, its mesh or a sheet's cell can be too small. A search of twice the effort from another seed, on 25 random pairs whose surface mostly stays intact, ended over 0.1 eV lower for 8 of 129 structures and as much higher for 1 (by at most 1.2 eV, or 11% of that one's binding against free atoms). It found 6 forms that the first hadn't, and missed 3. With a denser mesh (and a metal one layer thicker) or a wider sheet, the binding per atom of 12 clusters of four against free atoms moved by at most 0.09 eV (2%). Heaped less flat moved by at most 0.11 eV (10% of its mean size), but for one case whose new search missed the lowest heap, by 2.0 eV."], "members": [{"member": "2 atoms", "r²SCAN+rVV10": -1.25, "RPBE": -1.3}, {"member": "3 atoms", "r²SCAN+rVV10": -0.35, "RPBE": -0.38}, {"member": "4 atoms", "r²SCAN+rVV10": -0.56, "RPBE": -0.51}, {"member": "5 atoms", "note": "Its own record lists doubts.", "r²SCAN+rVV10": -0.32, "RPBE": -0.24}, {"member": "6 atoms", "note": "Its own record lists doubts.", "r²SCAN+rVV10": -0.64, "RPBE": -0.76}], "agreement": {"margin": 0.05, "RPBE against r²SCAN+rVV10": {"on_each_member's_sign": {"agree": 5, "disagree": 0}, "on_each_pair's_order": {"agree": 9, "disagree": 0, "too_close_to_tell": 1}, "mean_difference": -0.014, "mean_absolute_difference_as_percent_of_the_mean_size": 10.6, "mean_absolute_difference_in_changes_between_members_as_percent_of_their_mean_size": 23.3}}}, {"quantity": "heaped less flat, for the whole cluster (positive if flat is lower), in eV", "methods_and_checks": ["Slab DFT in our DFT code, on the lowest flat and heaped clusters that a search with learned potentials and DFT found. Each semilocal method relaxed those, and any hybrid's or VASP's values are single points. A positive binding is a gain. One that breaks or much stretches a bond of the slab counts as reacted, and is used only where no other was found, or where most clusters react. A cluster is heaped if an atom sits on top of others, or stands over 1.2 Å above one and clearly further from the slab, so an upright one counts. Any other is called flat, and can be tilted, puckered or even three-dimensional. Either may be a saddle. This method missed our own marks against measurements. In r²SCAN+rVV10, dimers' binding on metals had a median error of 47% (0.09 eV; always guessing the measured median gives 34%), too strong in 6 of 14, with the right sign in 10 of 11 changes over 0.1 eV. Lone atoms' binding, nearly all on metals, had a median error of 26% (0.53 eV; always guessing the measured median gives 15%), too strong in 21 of 26, with the right sign in 48 of 62 changes over 0.1 eV. Whether the flat cluster of six is the lower gave the observed wetting in 50 of 59 pairs, and wrongly said 'wets' in 9 and 'does not wet' in 0, while guessing that metals alone are wetted gets 50. No nitride, silica or passivated face was among these. The search can miss a form's lowest cluster, and the slab, its mesh or a sheet's cell can be too small. A search of twice the effort from another seed, on 25 random pairs whose surface mostly stays intact, ended over 0.1 eV lower for 8 of 129 structures and as much higher for 1 (by at most 1.2 eV, or 11% of that one's binding against free atoms). It found 6 forms that the first hadn't, and missed 3. With a denser mesh (and a metal one layer thicker) or a wider sheet, the binding per atom of 12 clusters of four against free atoms moved by at most 0.09 eV (2%). Heaped less flat moved by at most 0.11 eV (10% of its mean size), but for one case whose new search missed the lowest heap, by 2.0 eV."], "members": [{"member": "3 atoms", "r²SCAN+rVV10": 1.6, "RPBE": 1.33}, {"member": "4 atoms", "r²SCAN+rVV10": 0.69, "RPBE": 0.64}, {"member": "5 atoms", "note": "Its own record lists doubts.", "r²SCAN+rVV10": 0.86, "RPBE": 0.88}, {"member": "6 atoms", "note": "Its own record lists doubts.", "r²SCAN+rVV10": 0.83, "RPBE": 0.93}], "agreement": {"margin": 0.05, "RPBE against r²SCAN+rVV10": {"on_each_member's_sign": {"agree": 4, "disagree": 0}, "on_each_pair's_order": {"agree": 5, "disagree": 0, "too_close_to_tell": 1}, "mean_difference": -0.05, "mean_absolute_difference_as_percent_of_the_mean_size": 11.1, "mean_absolute_difference_in_changes_between_members_as_percent_of_their_mean_size": 42.8}}}]}